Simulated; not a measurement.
{"reaction": "Rh(C2H4)2Cp + CH3CH2OH → Rh(CH3CH2O)(C2H4)2 + CpH", "what": "Protolysis in the gas: the CH3CH2O of CH3CH2OH takes the place of Cp on Rh, and that leaves with its H.", "abbreviations": {"CpH": "cyclopentadiene, C5H6", "Cp": "cyclopentadienyl, C5H5"}, "about": "One reaction of two uncharged molecules in the gas. The first is a precursor for atomic layer or chemical vapour deposition, a fragment of one or the product of its earlier exchanges, and the other a co-reactant, etchant, by-product or radical that it may meet. Such reactions run where doses overlap, and are only analogues of those on a surface. The reaction was listed by rule, so the same pair may react faster in another way, and its molecules may never have been made. Each is taken as a monomer, though some, such as BH3 and many of Al's, dimerise. Formulas show which atoms are joined, and no multiple bonds.", "method": {"program": "PySCF 2.15.1, in Gaussian basis sets with density fitting. Elements beyond Kr have scalar-relativistic core potentials, and lighter ones no relativity.", "search": "The learned potential OrbMol-v2 searched each molecule's shapes, conformers and spins. It sought the path from random guesses with the bonds half made, and by drawing the free molecules together, and followed each saddle down on both sides. Isomers of one complex are taken to interconvert freely.", "structures": "The lowest few forms of each molecule and the lowest path's saddles were relaxed in ωB97X-D3(BJ), in def2-TZVP with def2-SVP on C and H. So were that path's intermediates, and the reactants' complex and the deepest one where the potential binds them by over 34 kJ/mol, in one whole spin. That functional also gave the harmonic vibrations (by finite differences), the dipoles, the Mayer bond orders and the Hirshfeld charges, whose free atoms are spherical, spin-restricted Hartree–Fock ones.", "energies": "Single points on those structures in def2-TZVPD, with no counterpoise correction. ωB97M-V is the main method, and each molecule has the spin that is lowest in it. Open shells are unrestricted, and so is a singlet saddle, pair's complex or molecule with a partly filled d shell, where ωB97X-D3(BJ) finds that lower. Those states were tested for stability only in that functional, from which the others start. The d⁰ molecules of Cr, Ru and Os were tested too, unless a doubt says otherwise, but are taken as open shells only where all four functionals prefer that by 8 kJ/mol or more, since exact exchange favours it. Other singlet molecules are restricted and untested. r²SCAN has no exact exchange, and usually puts barriers too low. Spin–orbit coupling is left out, but for the levels of free O, OH and halogen atoms, which are from separate first-order PBE0 runs in our DFT code.", "thermal_terms": "Ideal gases at 1 bar, of rigid rotors with unscaled harmonic vibrations, each in one conformer. The entropy of modes under about 100 cm⁻¹ is damped by Grimme's formula. All the methods share these terms.", "rates": "Transition-state theory from the free reactants over each saddle, with Eckart's tunnelling. That is in series with their meeting, as hard spheres 5 Å across, and with the products' parting, by detailed balance with such a meeting (or for a single product, with its falling apart at kT/h). They're forward rates, in the limit of high pressure, with any complex in a steady state. An error of 10 kJ/mol changes one eightfold at 300 °C. The shared entropies' error can be tenfold too, and isn't in the spread."}, "known_errors": ["Against measurements on small molecules, ωB97M-V missed three of our five marks. Its reaction enthalpies are off by 7 kJ/mol on average (8%) in 27 cases with no transition metal, which passed, and by 20 (24%) in 14 with one, which missed. Its 16 rates of abstraction are off threefold on average, which passed. Its 12 other rates are off twentyfold, and their changes between like cases by 106%, which missed. The worst are its only two of transition metals: Ti(NMe2)4 with NH3 is ten million times too slow, for no known reason, and Fe(CO)4 with H2, which changes spin, 20,000 times too fast. Its 20 activation energies are off by 7 kJ/mol (42%), which missed. In that order CCSD(T), which lacks that Ti case, is off by 6%, 16%, elevenfold, eightfold and 21%. Four more cases have no calculated rate. Nearly all the rates are of silanes and germanes, and none is of Mo, W, Ru, Rh or Ir, nor of an exchange between centres, a silylation, an addition to an oxo or a transfer of O.", "In 47 random cases with a rate, most of them small, a separate search from other random starts gave one over ten times higher in 1 (2%), by 300,000 times, and over ten times lower in 2.", "DFT refines only the potential's lowest saddle for a stage, unless that fails. "], "molecules": {"Rh(C2H4)2Cp": {"spin": "singlet", "reacting_bonds": ["Rh–C 2.20 Å, order 0.46; summed over that group's 5 donor atoms, 1.83"], "charges_e": ["Rh +0.37"], "dipole_D": 0.59, "symmetry_number": 1}, "CH3CH2OH": {"spin": "singlet", "reacting_bonds": ["H–O 0.96 Å, order 0.98"], "dipole_D": 1.66, "symmetry_number": 1}, "Rh(CH3CH2O)(C2H4)2": {"spin": "singlet", "reacting_bonds": ["Rh–O 1.96 Å, order 0.63"], "charges_e": ["Rh +0.35"], "dipole_D": 1.85, "symmetry_number": 1}, "CpH": {"spin": "singlet", "reacting_bonds": ["H–C 1.11 Å, order 0.92"], "dipole_D": 0.49, "symmetry_number": 2}}, "reaction_enthalpy_at_298_K_kJ_mol": {"ωB97M-V": 164.2, "PW6B95-D3(BJ)": 163.3, "PBE0-D3(BJ)": 162.8, "r²SCAN-D4": 149.2, "range": "15.0 kJ/mol, 9% of their mean size", "signs": "agree"}, "of_which_zero_point_kJ_mol": -9.0, "reaction_entropy_at_298_K_J_mol_K": 6.3, "ωB97M-V_reaction_free_energy_at_1_bar_kJ_mol": {"100 °C": 162.1, "200 °C": 161.9, "300 °C": 161.7, "400 °C": 161.7}, "paths": [{"whole_spin": "singlet", "tries": 200, "path": "The lowest found. A lower one may exist.", "stages": [{"saddle_between": "the reactants' complex and the products' complex, by descents on the potential, whose saddle is like this one", "imaginary_mode_cm-1": "599i", "enthalpy_over_the_free_reactants_at_298_K_kJ_mol": {"ωB97M-V": 128.1, "PW6B95-D3(BJ)": 129.8, "PBE0-D3(BJ)": 122.0, "r²SCAN-D4": 100.7, "range": "29.1 kJ/mol, 24% of their mean size", "signs": "agree"}, "of_which_zero_point_kJ_mol": -6.2, "entropy_at_298_K_J_mol_K": -188.8, "parting": ["Rh–C 2.39 Å, order 0.34; summed over that group's 5 donor atoms, 0.64", "H–O 1.44 Å, order 0.22"], "forming": ["Rh–O 2.03 Å, order 0.46", "H–C 1.23 Å, order 0.67"], "charge_on_the_first_reactants_atoms_e": 0.14, "structure_Å": "Rh 0.00 0.00 0.00; C -1.89 0.95 -0.10; H -2.49 0.55 -0.91; H -2.36 0.88 0.89; C -0.90 1.90 -0.36; H -0.73 2.25 -1.38; H -0.56 2.60 0.42; C 0.78 0.13 -1.94; H 0.73 1.14 -2.35; H 1.79 -0.30 -1.88; C -0.34 -0.71 -1.95; H -0.21 -1.80 -1.97; H -1.28 -0.36 -2.38; C -0.10 0.63 2.30; H -0.79 1.47 2.21; C 1.28 0.71 2.20; H 1.86 1.57 1.87; C 1.85 -0.56 2.65; H 2.85 -0.62 3.09; C 0.71 -1.33 3.19; H 0.78 -2.32 3.63; C -0.45 -0.66 2.92; H -1.46 -1.00 3.12; C 1.88 -3.60 -0.79; H 1.60 -4.66 -0.80; H 2.94 -3.52 -0.48; H 1.79 -3.20 -1.81; C 1.00 -2.81 0.17; H -0.07 -2.89 -0.13; H 1.05 -3.25 1.19; O 1.39 -1.45 0.24; H 1.89 -1.10 1.55"}], "lowest_complexes_found": [{"what": "the products' complex", "enthalpy_over_the_free_reactants_at_298_K_kJ_mol": {"ωB97M-V": 105.0, "PW6B95-D3(BJ)": 105.3, "PBE0-D3(BJ)": 104.0, "r²SCAN-D4": 79.4, "range": "25.9 kJ/mol, 26% of their mean size", "signs": "agree"}, "entropy_at_298_K_J_mol_K": -183.4, "parting": ["Rh–C 2.21 Å, order 0.55; summed over that group's 5 donor atoms, 1.10", "H–O 4.75 Å, order 0.00"], "forming": ["Rh–O 1.96 Å, order 0.60", "H–C 1.10 Å, order 0.93"], "charge_on_the_first_reactants_atoms_e": 0.25}]}], "rates": {"°C": [100, 200, 300, 400], "log10_rate_constant_cm3_per_molecule_and_s": {"ωB97M-V": [-34.3, -30.4, -27.8, -25.9], "PW6B95-D3(BJ)": [-34.5, -30.5, -27.9, -26.1], "PBE0-D3(BJ)": [-33.4, -29.7, -27.2, -25.5], "r²SCAN-D4": [-30.6, -27.3, -25.3, -23.8], "range": [3.9, 3.2, 2.6, 2.3]}, "ωB97M-V_log10_chance_per_collision": [-24.8, -21.0, -18.4, -16.6], "ωB97M-V_limited_at_300_°C_by": "a saddle", "ωB97M-V_tunnelling_factor_at_the_highest_saddle": [1.0, 1.0, 1.0, 1.0]}, "run_times": ["search over shapes, conformers and spins, with the learned potential OrbMol-v2, 4 runs (9 to 23 atoms): 20 to 175 s each on 4 vCPUs (AMD EPYC, Intel Xeon).", "ωB97X-D3(BJ) relaxations and vibrations, and single points in four functionals, in PySCF, 2 runs (21 to 23 atoms): 2,689 to 7,234 s each on 8 vCPUs (AMD EPYC, Intel Xeon).", "ωB97X-D3(BJ) relaxations and vibrations, and single points in four functionals, in PySCF, 2 runs (9 to 11 atoms): 112 to 154 s each on 4 vCPUs (AMD EPYC, Intel Xeon).", "search for a reaction's path, with the learned potential OrbMol-v2, 2 runs (32 atoms): 1,097 to 1,929 s each on 16 vCPUs (AMD EPYC, Intel Xeon).", "ωB97X-D3(BJ) saddle search and vibrations, and single points in four functionals, in PySCF (32 atoms): 5,598 s on 16 vCPUs (AMD EPYC).", "ωB97X-D3(BJ) relaxation of a complex, its vibrations, and single points in four functionals, in PySCF (32 atoms): 5,534 s on 16 vCPUs (Intel Xeon)."]}